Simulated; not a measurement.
{"material": "P-3m1 Sm₂O₂S(0001) on I4/m Ga₂Te₅(100)", "family": "junctions of semiconductors and insulators", "design": {"substrate": "Ga2Te5", "film": "Sm2O2S", "fit": 1}, "method": "One abrupt interface between two stoichiometric slabs in vacuum, at 0 K, with the film strained to the substrate. Indices are on the axes of each space group's standard setting. Each crystal was relaxed beforehand in r²SCAN+rVV10 in VASP. The learned potential PET-MAD ranked its faces and endings, and with D3 chose the arrangement, and but for magnetic metals and some other magnets set the film's thinning and inner displacements and each slab's far face, which DFT holds as they are. r²SCAN+rVV10 in our DFT code (PAW, 480 eV, dipole correction) relaxed up to 6 Å on each side of the interface, and the same atoms of each slab alone, for up to three pairs of endings. The values are those of the pair with the highest work of separation less the cost of its two cuts, which is the potential's less what the bare slabs gain in DFT. Band edges are those of the unstrained bulk crystals in HSE06, plus any spin–orbit shift from r²SCAN in VASP, lined up by the atoms' potentials in each slab's middle, and followed to the interface along any field there.", "check_against_measurements": {"summary": "The valence offsets were compared with published measurements on 103 pairs, whatever face was measured, and the conduction offsets on 40, many of them derived from measured gaps. They were 0.91 and 0.93 eV off (root mean square). Half of the valence offsets were within 0.38 eV, but 19 missed by over 1 eV, and the worst by 3.9 eV. Sorted afterwards, those with a face that is said to be made neutral by a partly filled plane, or with a warning of a field, did no better than predicting no change, and those with a gap of over 6 eV were about 1.2 eV off. The work and the dipole are unchecked. About a fifth of the library was added after this comparison: most of its magnets, ordered alloys and semimetals, every crystal of over 24 atoms, and those with Pr, Nd or a noble gas.", "properties": {"valence offset": {"bar": "missed, with a mean error in a change of 0.92 eV, against a bar of 0.35 and 1.76 for predicting no change", "least_change_taken_as_resolved": "0.95 eV"}, "conduction offset": {"bar": "missed, with a mean error in a change of 0.70 eV, against a bar of 0.35 and 1.42 for predicting no change", "least_change_taken_as_resolved": "0.95 eV"}}}, "known_limit": "Where our DFT code holds a lanthanide's 4f shell in the core, it uses pslibrary's PAW files with an added f projector. That projector was set by agreement with VASP, so a repeat in VASP isn't wholly independent.", "warnings": ["The 4f electrons of Sm are held in the core, as for a trivalent atom, by pslibrary's PAW files with an added f projector that was set by agreement with VASP.", "Nothing tests how far the two crystals would react in time, or whether this interface could be grown. Other faces, endings or oxygen contents can give very different values."], "caution": "Some of these results are doubtful; see the notes after them.", "substrate": {"formula": "Ga2Te5", "space_group": "I4/m", "lattice_lengths_A": [8.016, 8.016, 6.861], "face": "(100)", "cells_in_the_ending": 1, "outer_planes_before_relaxing": "Te₂, Ga₂Te at 1.5 Å, Te₂ at 2.9 Å", "on_the_relaxed_bare_face": "each element's outermost atom lies at a depth of 0.0 Å for Te and 1.4 Å for Ga", "hse06_gap_eV": 1.5, "r2scan_rvv10_gap_without_spin_orbit_coupling_eV": 1.18, "spin_orbit_coupling_included": true, "bare_ionisation_energy_eV": 5.89, "bare_electron_affinity_eV": 4.39}, "film": {"formula": "Sm2O2S", "space_group": "P-3m1", "lattice_lengths_A": [3.892, 3.892, 6.72], "face": "(0001)", "cells_in_the_ending": 1, "outer_planes_before_relaxing": "O, Sm at 0.6 Å, S at 2.5 Å", "on_the_relaxed_bare_face": "each element's outermost atom lies at a depth of 0.0 Å for O, 0.6 Å for Sm and 2.4 Å for S", "note": "The lattice lengths are the unstrained crystal's, and the bare levels the strained film's.", "hse06_gap_eV": 3.93, "r2scan_rvv10_gap_without_spin_orbit_coupling_eV": 3.23, "spin_orbit_coupling_included": true, "bare_ionisation_energy_eV": 5.79, "bare_electron_affinity_eV": 1.86}, "fit": "4 cells of Sm₂O₂S(0001) on 1 of Ga₂Te₅(100), with [1-100] along [001], in 55.0 Å² and 102 atoms; the film is strained by +3.0% and +1.8% in the plane and −1.6% along its normal", "values": {"valence_offset_eV": 0.21, "conduction_offset_eV": 2.65, "work_of_separation_J_per_m2": 0.32, "shortest_distance_across_A": 3.23, "interface_dipole_eV": 0.11, "alignment": "staggered (type II), with the lower conduction edge in Ga₂Te₅ and the higher valence edge in Sm₂O₂S"}, "standard_errors": {}, "definitions": {"valence_offset_eV": "The film's valence edge less the substrate's.", "conduction_offset_eV": "The film's conduction edge less the substrate's.", "work_of_separation_J_per_m2": "The energy to part the interface into two relaxed slabs, with the film still strained.", "shortest_distance_across_A": "The shortest distance between an atom of the substrate and one of the film.", "interface_dipole_eV": "How far joining raises the film's levels against the substrate's, from where a common vacuum level puts them."}, "search": ["the learned potential PET-MAD, with D3's dispersion, relaxed 32 placings, and has a work of separation of 0.44 J/m² for this one", "Ga₂Te₅ ends, before relaxing and in one cell of its face, in Te₂, Ga₂Te at 1.5 Å, Te₂ at 2.9 Å", "Sm₂O₂S ends, before relaxing and in one cell of its face, in O, Sm at 0.6 Å, S at 2.5 Å", "the potential has no spin, and was given Y in place of Sm"], "other_endings": [], "bonding": "shortest distance across 3.23 Å (O–Te, the film's atom first); contacts within 1.17 times their covalent radii and 0.7 Å of both atoms' shortest: Sm–Te 3.6 per nm² at 3.32–3.34 Å", "structure": {"cell_A": [[6.861, 0.0, 0.0], [0.0, 8.016, 0.0], [0.0, 0.0, 57.6]], "symbols": "Te Te Ga Ga Te Te Te Te Te Ga Ga Te Te Te Te Te Ga Ga Te Te Te Te Te Ga Ga Te Te Te Te Te Ga Ga Te Te Te Te Te Ga Ga Te Te Te O Sm S Sm O O Sm S Sm O O Sm S Sm O O Sm S Sm O O Sm S Sm O O Sm S Sm O O Sm S Sm O O Sm S Sm O O Sm S Sm O O Sm S Sm O O Sm S Sm O O Sm S Sm O", "substrate_atoms": 42, "positions_from_the_learned_potential_A": [[3.43, 1.29, 7.31], [6.86, 6.47, 7.23], [1.67, 7.83, 8.63], [5.19, 7.83, 8.64], [3.43, 3.82, 8.91], [6.86, 1.38, 10.02], [3.43, 6.61, 10.23], [6.86, 5.33, 11.18], [3.43, 2.45, 11.32], [5.15, 4.01, 12.67], [1.72, 4.01, 12.67], [0.0, 0.0, 12.67], [3.43, 5.49, 14.04], [0.0, 2.64, 14.16], [3.43, 1.36, 15.19], [0.0, 6.53, 15.32], [1.72, 0.0, 16.68], [5.15, 0.0, 16.68], [3.43, 4.01, 16.68], [0.0, 1.48, 18.04], [3.43, 6.65, 18.16], [0.0, 5.37, 19.2], [3.43, 2.52, 19.32], [5.15, 4.01, 20.69], [1.72, 4.01, 20.69], [0.0, 0.0, 20.69], [3.43, 5.49, 22.05], [0.0, 2.64, 22.17], [3.43, 1.36, 23.21], [0.0, 6.53, 23.33], [1.72, 0.0, 24.7], [5.15, 0.0, 24.7], [3.43, 4.01, 24.7], [6.86, 1.51, 26.1], [3.43, 6.69, 26.19], [0.0, 5.4, 27.11], [3.43, 2.62, 27.4], [5.09, 4.2, 28.74], [1.77, 4.22, 28.74], [0.01, 0.01, 28.46], [3.45, 5.73, 30.05], [0.01, 2.73, 30.01], [0.0, 2.93, 50.37], [5.71, 4.93, 49.84], [4.57, 2.94, 48.02], [6.85, 2.93, 46.2], [5.71, 4.94, 45.68], [6.85, 2.94, 43.98], [5.7, 4.94, 43.39], [4.56, 2.94, 41.52], [6.85, 2.94, 39.65], [5.71, 4.94, 39.06], [6.85, 2.94, 37.36], [5.71, 4.94, 36.82], [4.57, 2.93, 35.03], [6.86, 2.95, 33.19], [5.72, 4.94, 32.73], [0.0, 6.94, 50.37], [5.71, 0.93, 49.84], [4.57, 6.95, 48.02], [6.85, 6.94, 46.2], [5.71, 0.93, 45.68], [6.85, 6.94, 43.98], [5.7, 0.93, 43.39], [4.56, 6.95, 41.52], [6.85, 6.95, 39.65], [5.71, 0.93, 39.06], [6.85, 6.94, 37.36], [5.7, 0.93, 36.82], [4.54, 6.93, 35.03], [6.83, 6.98, 33.23], [5.66, 0.88, 32.7], [3.43, 4.94, 50.37], [2.28, 6.94, 49.84], [1.14, 4.94, 48.02], [3.42, 4.94, 46.2], [2.28, 6.95, 45.68], [3.42, 4.94, 43.98], [2.27, 6.94, 43.39], [1.13, 4.94, 41.52], [3.42, 4.94, 39.65], [2.28, 6.95, 39.06], [3.42, 4.94, 37.36], [2.27, 6.94, 36.82], [1.15, 4.94, 35.03], [3.45, 4.88, 33.15], [2.18, 7.06, 32.69], [3.43, 0.93, 50.37], [2.28, 2.93, 49.84], [1.14, 0.93, 48.02], [3.42, 0.93, 46.2], [2.28, 2.94, 45.68], [3.42, 0.93, 43.98], [2.27, 2.94, 43.39], [1.13, 0.93, 41.52], [3.42, 0.93, 39.65], [2.28, 2.94, 39.06], [3.42, 0.93, 37.36], [2.27, 2.94, 36.82], [1.11, 0.95, 35.05], [3.39, 0.92, 33.21], [2.31, 2.91, 32.72]], "relaxed_positions_A": [[3.43, 1.29, 7.31], [6.86, 6.47, 7.23], [1.67, 7.83, 8.63], [5.19, 7.83, 8.64], [3.43, 3.82, 8.91], [6.86, 1.38, 10.02], [3.43, 6.61, 10.23], [6.86, 5.33, 11.18], [3.43, 2.45, 11.32], [5.15, 4.01, 12.67], [1.72, 4.01, 12.67], [0.0, 0.0, 12.67], [3.43, 5.49, 14.04], [0.0, 2.64, 14.16], [3.43, 1.36, 15.19], [0.0, 6.53, 15.32], [1.72, 0.0, 16.68], [5.15, 0.0, 16.68], [3.43, 4.01, 16.68], [0.0, 1.48, 18.04], [3.43, 6.65, 18.16], [0.0, 5.37, 19.2], [3.43, 2.52, 19.32], [5.15, 4.01, 20.69], [1.72, 4.01, 20.69], [0.0, 0.0, 20.69], [3.43, 5.49, 22.05], [0.0, 2.64, 22.17], [3.43, 1.36, 23.21], [0.0, 6.53, 23.33], [1.72, 0.0, 24.7], [5.15, 0.0, 24.7], [3.43, 4.01, 24.7], [6.86, 1.53, 26.09], [3.43, 6.69, 26.19], [0.01, 5.42, 27.11], [3.43, 2.63, 27.35], [5.1, 4.22, 28.72], [1.78, 4.24, 28.72], [-0.0, 0.16, 28.5], [3.46, 5.7, 30.04], [0.02, 2.75, 30.01], [-0.06, 2.86, 50.62], [5.65, 4.86, 50.09], [4.51, 2.87, 48.27], [6.79, 2.86, 46.45], [5.65, 4.87, 45.93], [6.79, 2.87, 44.23], [5.65, 4.87, 43.64], [4.5, 2.87, 41.77], [6.79, 2.87, 39.9], [5.65, 4.87, 39.31], [6.79, 2.87, 37.61], [5.65, 4.87, 37.02], [4.51, 2.86, 35.17], [6.79, 2.86, 33.33], [5.68, 4.86, 32.76], [-0.06, 6.87, 50.62], [5.65, 0.85, 50.09], [4.51, 6.87, 48.27], [6.79, 6.87, 46.45], [5.65, 0.86, 45.93], [6.79, 6.87, 44.23], [5.65, 0.86, 43.64], [4.5, 6.87, 41.77], [6.79, 6.87, 39.9], [5.65, 0.86, 39.31], [6.79, 6.87, 37.61], [5.65, 0.86, 37.02], [4.49, 6.86, 35.17], [6.79, 6.87, 33.33], [5.63, 0.83, 32.74], [3.37, 4.87, 50.62], [2.22, 6.87, 50.09], [1.08, 4.87, 48.27], [3.36, 4.87, 46.45], [2.22, 6.87, 45.93], [3.36, 4.87, 44.23], [2.21, 6.87, 43.64], [1.07, 4.87, 41.77], [3.36, 4.87, 39.9], [2.22, 6.87, 39.31], [3.36, 4.87, 37.61], [2.22, 6.87, 37.02], [1.08, 4.86, 35.17], [3.37, 4.84, 33.27], [2.17, 6.91, 32.75], [3.37, 0.86, 50.62], [2.22, 2.86, 50.09], [1.08, 0.86, 48.27], [3.36, 0.86, 46.45], [2.22, 2.87, 45.93], [3.36, 0.86, 44.23], [2.21, 2.86, 43.64], [1.07, 0.86, 41.77], [3.36, 0.86, 39.9], [2.22, 2.87, 39.31], [3.36, 0.86, 37.61], [2.22, 2.87, 37.02], [1.07, 0.86, 35.18], [3.36, 0.85, 33.31], [2.24, 2.84, 32.76]], "largest_force_eV_per_A": 0.07}, "notes_on_the_results": {"warnings": ["The slab of Sm₂O₂S carries a field, by which its levels are put 0.12 eV lower at the interface than in its middle. The values are less sure for that."]}, "run_times": ["structure search with the learned potential PET-MAD and D3 (102 atoms): 140 s on 16 vCPUs (AMD EPYC).", "r²SCAN+rVV10 potentials and edges of a bulk crystal in our DFT code, 2 runs (5 to 7 atoms): 7 s each on 16 vCPUs (AMD EPYC, Intel Xeon).", "HSE06 band edges of a bulk crystal in our DFT code (7 atoms): 8 s on 16 vCPUs (AMD EPYC).", "HSE06 band edges of a bulk crystal in our DFT code (5 atoms): 22 s on 16 vCPUs (AMD EPYC).", "r²SCAN+rVV10 relaxation of a slab in our DFT code, 3 runs (42 to 102 atoms): 39 to 647 s each on 16 vCPUs (Intel Xeon).", "r²SCAN+rVV10 single point of a slab in our DFT code, 3 runs (42 to 102 atoms): 39 to 335 s each on 16 vCPUs (Intel Xeon)."]}